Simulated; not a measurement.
{"formula": "Ti3VGa2", "space_group": "P-3m1", "property": "plasma frequency and Fermi velocity", "method": {"name": "r²SCAN", "program": "The DFT code and BoltzTraP2 26.3.1", "known_error": "In our tests on 28 metals, its plasma frequencies missed the measured ones by 13% in the median and were mostly too high, most of all in the magnets Fe and FeSn, at 1.7 and 2.6 times the measured."}, "notes": ["BoltzTraP2 interpolated the bands from 231 irreducible k-points. The sums over the Fermi surface are at 300 K, without spin–orbit coupling. The plasma frequency is Drude's, unscreened. All electrons are taken to have one mean free path λ, which isn't calculated. Correlations that make electrons heavier are left out.", "These are the figures of the magnetic order that is given, and can change much with that order.", "The remaining notes are on the crystal's structure and ground state.", "r²SCAN can give a metal moments that are too large, or that the real one lacks, and can choose the wrong order."], "caution": "The crystal's structure or ground state is in some doubt; see the notes after the results.", "structure": {"cell": {"a": 4.464, "c": 5.398}, "sites": [["Ti", "1a", 0, 0, 0], ["Ti", "2d", "1/3", "2/3", 0.2794], ["V", "1b", 0, 0, 0.5], ["Ga", "2d", "1/3", "2/3", 0.7683]], "relaxed_in": "r²SCAN", "starting_structure": "a guess, made by putting other elements into another crystal's structure, and relaxing or resizing it with learned potentials"}, "values": {"plasma_frequency_eV": 2.34, "rms_fermi_velocity_1e5_m_per_s": 2.07, "resistivity_times_mean_free_path_1e-16_ohm_m2": 20.5, "lowest_plasma_frequency_eV": 2.05, "highest_plasma_frequency_eV": 2.84, "resistivity_times_mean_free_path_along_best_axis_1e-16_ohm_m2": 14.7, "resistivity_times_mean_free_path_along_worst_axis_1e-16_ohm_m2": 25.7, "spin_polarisation_of_current_percent": -40}, "ground_state": {"method": "r²SCAN", "program": "dft", "energy_above_hull_meV_per_atom": 0, "magnetic_order": "ferromagnetic"}, "notes_on_the_results": {"notes": ["The plasma frequency is 2.05 eV in the ab plane and 2.84 along c, with a root mean square of 2.34.", "The resistivity times λ is 25.7 × 10⁻¹⁶ Ω m² in the ab plane and 14.7 along c, with a harmonic mean of 20.5.", "The mean plasma frequency is 1.29 eV for the majority spin and 1.96 eV for the minority spin, which add in squares. In these sums the two spins have 0.28 and 0.48 states per eV and atom, with root-mean-square velocities of 1.86 and 2.18 × 10⁵ m/s. With one relaxation time, the current's spin polarisation is 40%, in favour of the minority spin.", "The remaining notes are on the crystal's structure and ground state.", "Learned potentials relaxed some other structures of this formula and put them higher, and DFT didn't calculate them, so one may still be lower."]}, "run_times": {"this_property": ["r²SCAN single point with band energies, 3 runs (6 atoms, 1,152 k-points, spin-polarised): from 8 s (bands at 101 k-points) to 14 s (bands at 231 k-points) on 16 vCPUs (AMD EPYC), summing to 35 s.", "BoltzTraP2, band interpolation and Boltzmann transport, 2 runs (6 atoms): 6 s (8 bands, 101 irreducible k-points) and 6 s (9 bands, 231 irreducible k-points) on 4 vCPUs (AMD EPYC).", "Together these used 10 vCPU-minutes."]}}